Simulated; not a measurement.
{"series": "Adsorption of the hydrides of group 16 on fluorinated monoclinic HfO₂(-111), with 18.3 F per nm², beyond DFT", "what_changes": "the element", "about": "These values are gathered from the members' own records, and the series may have further members that aren't given here. A pair of members is compared in the methods that have both. The methods disagree on it if two put it in opposite orders, each by more than any stated margin, and it's otherwise too close to tell if one is within that margin. Signs are counted likewise. A percentage is null where the mean size is within the margin. Agreement between methods doesn't show that they're right.", "quantities": [{"quantity": "adsorption energy, in eV", "methods_and_checks": ["Plane-wave PAW DFT, with one adsorbate in a periodic slab's cell. A learned potential proposed the poses, r²SCAN+rVV10 relaxed the best, and the other functionals took its lowest structure, which they relaxed again on metals and left as it was elsewhere, so another form may be lower in them. Each value is for the lowest structure found in which the adsorbate stays whole, counted from the clean slab and the free adsorbate, and is negative for binding. A member that reacted in every start, or in effect in its lowest structure, is missing. Reactions weren't searched for and no barrier was calculated, so a member with no remark on a lower product may be only metastable too. Members can also differ in their cell, as each one's coverage shows, and unlike surfaces in their slab's thickness and in how fully they're ended. The methods beyond DFT are single points on r²SCAN+rVV10's structures. The RPA takes the whole slab and PBEsol's orbitals, and rSE adds renormalised single excitations. A CCSD(T)-corrected value is RPA+rSE's on the slab, or failing that r²SCAN+rVV10's, plus CCSD(T)'s difference from it on a capped cluster."], "members": [{"member": "H2O", "note": "0.8 per nm²; O bonded to the surface's Hf at 2.27 Å, hydrogen-bonded, with 1 Hf–F bond of the slab opened; counted from a metastable form of the clean slab; in r²SCAN+rVV10 its class is unchecked against measurements; in RPA+rSE its class is unchecked against measurements", "RPA+rSE": -1.11, "RPA": -1.07, "r²SCAN+rVV10": -1.18, "rev-vdW-DF2": -0.97, "RPBE-D3": -0.72, "HSE06-D3": -1.12, "ωB97M-V": -1.15}, {"member": "H2S", "note": "0.8 per nm²; S bonded to the surface's Hf at 2.94 Å, with 1 Hf–F bond of the slab opened; counted from a metastable form of the clean slab; in r²SCAN+rVV10 its class is unchecked against measurements; in RPA+rSE its class is unchecked against measurements", "RPA+rSE": -0.65, "RPA": -0.58, "r²SCAN+rVV10": -0.66, "rev-vdW-DF2": -0.52, "RPBE-D3": -0.38, "HSE06-D3": -0.72, "ωB97M-V": -0.63}], "agreement": {"margin": 0.05, "all methods": {"on_each_member's_sign": {"agree": 2, "disagree": 0}, "on_each_pair's_order": {"agree": 1, "disagree": 0}}, "RPA against RPA+rSE": {"on_each_member's_sign": {"agree": 2, "disagree": 0}, "on_each_pair's_order": {"agree": 1, "disagree": 0}, "mean_difference": 0.055, "mean_absolute_difference_as_percent_of_the_mean_size": 6.3, "mean_absolute_difference_in_changes_between_members_as_percent_of_their_mean_size": 6.5}, "r²SCAN+rVV10 against RPA+rSE": {"on_each_member's_sign": {"agree": 2, "disagree": 0}, "on_each_pair's_order": {"agree": 1, "disagree": 0}, "mean_difference": -0.04, "mean_absolute_difference_as_percent_of_the_mean_size": 4.5, "mean_absolute_difference_in_changes_between_members_as_percent_of_their_mean_size": 13.0}, "rev-vdW-DF2 against RPA+rSE": {"on_each_member's_sign": {"agree": 2, "disagree": 0}, "on_each_pair's_order": {"agree": 1, "disagree": 0}, "mean_difference": 0.135, "mean_absolute_difference_as_percent_of_the_mean_size": 15.3, "mean_absolute_difference_in_changes_between_members_as_percent_of_their_mean_size": 2.2}, "RPBE-D3 against RPA+rSE": {"on_each_member's_sign": {"agree": 2, "disagree": 0}, "on_each_pair's_order": {"agree": 1, "disagree": 0}, "mean_difference": 0.33, "mean_absolute_difference_as_percent_of_the_mean_size": 37.5, "mean_absolute_difference_in_changes_between_members_as_percent_of_their_mean_size": 26.1}, "HSE06-D3 against RPA+rSE": {"on_each_member's_sign": {"agree": 2, "disagree": 0}, "on_each_pair's_order": {"agree": 1, "disagree": 0}, "mean_difference": -0.04, "mean_absolute_difference_as_percent_of_the_mean_size": 4.5, "mean_absolute_difference_in_changes_between_members_as_percent_of_their_mean_size": 13.0}, "ωB97M-V against RPA+rSE": {"on_each_member's_sign": {"agree": 2, "disagree": 0}, "on_each_pair's_order": {"agree": 1, "disagree": 0}, "mean_difference": -0.01, "mean_absolute_difference_as_percent_of_the_mean_size": 3.4, "mean_absolute_difference_in_changes_between_members_as_percent_of_their_mean_size": 13.0}}}]}